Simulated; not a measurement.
{"formula": "La3AuO6", "space_group": "P2/m", "property": "orbital make-up of the electronic states", "method": {"name": "r²SCAN, with Löwdin's projections of the states", "program": "our DFT code", "known_error": "In our tests on 61 crystals, our DFT code and VASP agreed within 0.05 eV on a centre and 1 point on a share nine times in ten, but another choice of orbitals often changes a share by 10 to 60% of itself, and typically moves a centre by 0.1 eV, or by 0.3 for an early metal's d and 0.7 for a metal's p."}, "notes": ["Our DFT code projects the states on free atoms' orbitals, made orthogonal by Löwdin's method, and our own script averages over energy, so counts and shares are approximate.", "A shell's centre is the mean energy of the middle 80% of its filled states, over all its element's atoms, and its marks are the means around their 10% and 90% points. Its count includes its share of the bonds, so a formally empty shell has one too.", "What a shell has below the lowest energy that is counted, as in the 2s bands of N, O and F, is left out, so its count can be short.", "Energies are from the valence-band top, and states are counted down to −12 eV. A shell may have gaps between its marks, so its centre is a mean and needn't be a level. Weight in a distant band can pull a mark far out, and the centre too.", "The shares of the highest filled and the lowest empty state are means over any states that are degenerate with them. Those within 0.3 eV can differ, since a flatter band nearby can outweigh that state.", "The rest of the states lies in shells that aren't named, such as most elements' outer s, or in no orbital, as between the atoms. Most metals' empty p shells aren't projected on, so their neighbours' counts and shares take in part of that weight.", "The d shell of La is wide enough to take in part of the neighbours' states, so its weight in the filled states can be too high.", "The f shell of La is empty in the free atom, so its count is mixed in from other states, and its weight in the filled states depends much on the projection.", "r²SCAN puts the empty f levels of La too low, so their share of the lowest empty states can be too high.", "These states are calculated without spin–orbit coupling, which would split Au 5d.", "The remaining notes are on the crystal's structure and ground state.", "In our tests on compounds of Rh, Ir, Pd, Pt or Au with oxygen or a halogen, the gap in r²SCAN was typically 30 to 50% narrower than HSE06's, which may itself be too wide."], "structure": {"cell": {"a": 3.993, "b": 5.75, "c": 6.979, "beta": 104.16}, "sites": [["La", "1a", 0, 0, 0], ["La", "2n", 0.3859, 0.5, 0.726], ["Au", "1c", 0, 0, 0.5], ["O", "2j", 0.5, 0.2537, 0], ["O", "4o", 0.1378, 0.2494, 0.3336]], "relaxed_in": "r²SCAN", "starting_structure": "a guess, made by putting other elements into another crystal's structure, and relaxing or resizing it with learned potentials"}, "values": {"filled_shells": {"La 5d": {"electrons_per_atom": 1.2, "centre_eV": -2.27, "lower_mark_eV": -4.2, "upper_mark_eV": -0.9}, "La 4f": {"electrons_per_atom": 0.2, "centre_eV": -1.34, "lower_mark_eV": -3.0, "upper_mark_eV": -0.4}, "Au 5d": {"electrons_per_atom": 8.7, "centre_eV": -3.95, "lower_mark_eV": -5.6, "upper_mark_eV": -0.7}, "O 2p": {"electrons_per_atom": 4.8, "centre_eV": -1.83, "lower_mark_eV": -4.3, "upper_mark_eV": -0.5}}, "shares_within_0.3_eV_of_the_valence_band_top_percent": {"O 2p": 73, "Au 5d": 20, "La 4f": 2, "La 5d": 2, "the rest": 3}, "shares_within_0.3_eV_of_the_conduction_band_bottom_percent": {"O 2p": 38, "Au 5d": 36, "La 5d": 12, "La 4f": 3, "the rest": 11}, "shares_of_the_highest_filled_state_percent": {"O 2p": 70, "Au 5d": 24, "La 4f": 2, "La 5d": 1, "the rest": 3}, "shares_of_the_lowest_empty_state_percent": {"Au 5d": 35, "O 2p": 35, "La 5d": 12, "La 4f": 3, "the rest": 15}}, "ground_state": {"method": "r²SCAN", "program": "our DFT code", "energy_above_hull_meV_per_atom": 0, "magnetic_order": "none"}, "run_times": {"this_property": ["Our DFT code, r²SCAN single point with density of states (10 atoms, 140 k-points, 1,120-point k-mesh for the density of states): 20 s on 16 vCPUs (AMD EPYC)."]}}